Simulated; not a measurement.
{"formula": "Ca(PF6)F", "space_group": "P-1", "property": "effective masses", "method": {"name": "r²SCAN without spin–orbit coupling or phonons, as the bare bands' conductivity masses, averaged over each edge's carriers at 300 K", "program": "The DFT code and BoltzTraP2 26.3.1", "known_error": "We have no test on bands as narrow as its holes', whose masses depend strongly on the functional, and whose real carriers often hop as small polarons, while in our tests the electrons' masses of 12 semiconductors were 8% off HSE06's."}, "notes": ["A carrier's mass is the harmonic mean over directions.", "The distance to the next band is the least at one k-point, among the states within 0.1 eV of the edge.", "Values are capped at 50 mₑ. A heavier mass is only rough, and the interpolation's noise can make it far too light.", "Coordinates of k are in the reciprocal axes of the conventional cell.", "The remaining notes are on the crystal's structure and ground state.", "The gap of a halide in r²SCAN is typically 25 to 35% too narrow, by our tests."], "structure": {"cell": {"a": 4.449, "b": 7.227, "c": 6.987, "alpha": 75.19, "beta": 85.89, "gamma": 77.79}, "sites": [["Ca", "2i", 0.2188, 0.161, 0.3294], ["P", "2i", 0.3238, 0.3138, 0.8095], ["F", "2i", 0.0755, 0.1964, 0.9332], ["F", "2i", 0.0863, 0.5197, 0.8053], ["F", "2i", 0.1819, 0.3076, 0.6035], ["F", "2i", 0.267, 0.9003, 0.5957], ["F", "2i", 0.4296, 0.5692, 0.3066], ["F", "2i", 0.4404, 0.8918, 0.1903], ["F", "2i", 0.458, 0.3138, 0.0201]], "relaxed_in": "r²SCAN", "starting_structure": "a guess, made by putting other elements into another crystal's structure, and relaxing or resizing it with learned potentials"}, "values": {"electron_mass_mₑ": 0.67, "electron_masses_by_direction_mₑ": {"at 38° from b": 0.59, "at 38° from the normal to the ab plane": 0.7, "at 5° from the normal to the bc plane": 0.76}, "electron_density_of_states_mass_mₑ": 0.67, "effective_density_of_conduction_states_at_300_K_per_cm3": 1.4e+19, "conduction_bottom_at": "Γ", "distance_to_the_next_conduction_band_eV": 1.04, "hole_mass_mₑ": 25, "hole_masses_by_direction_mₑ": {"along a": 8.6, "at 15° from b": "over 50", "at 9° from the normal to the ab plane": "over 50"}, "hole_density_of_states_mass_mₑ": 23, "effective_density_of_valence_states_at_300_K_per_cm3": 2.8e+21, "valence_top_at": "zone-boundary point k = (0, 0, 0.5)", "distance_to_the_next_valence_band_eV": 0.05}, "ground_state": {"method": "r²SCAN", "program": "dft", "energy_above_hull_meV_per_atom": 0, "magnetic_order": "none"}, "notes_on_the_results": {"notes": ["The valence band comes within 0.02 eV of its top at Γ too.", "Holes, whose edge lies at the zone-boundary point k = (0, 0, 0.5): 8.63 mₑ along a, 510 at 15° from b and 1200 at 9° from the normal to the ab plane, with a harmonic mean of 25.3. Their band comes within 0.02 eV of that edge at Γ, where the gap counts as direct. Their density-of-states mass, with all bands and valleys, is 23.3 mₑ. At the edge's own wavevector, the next band lies 0.06 eV lower. Among the states within 0.1 eV of the edge, that vertical distance falls to about 0.05 eV."]}, "run_times": {"this_property": ["r²SCAN single point with band energies, 5 runs (18 atoms, 45 k-points): from 7 s (bands at 136 k-points) to 11 s (bands at 320 k-points) on 16 vCPUs (AMD EPYC), summing to 45 s.", "r²SCAN single point with band energies (18 atoms, 45 k-points, bands at 1 k-point): 9 s on 4 vCPUs (AMD EPYC).", "BoltzTraP2, band interpolation and Boltzmann transport (18 atoms, 7 bands, 566 irreducible k-points): 11 s on 4 vCPUs (AMD EPYC).", "Together these used 13 vCPU-minutes."]}}